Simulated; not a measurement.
{"property": "ideal shear strength", "host": "Si3N4", "host_structure": "α-Si3N4-type", "load": "shear on (0 0 0 1) along [-1 2 -1 0]", "series": ["Ideal strengths of α-Si3N4-type Si3N4", "The ideal strength of α-Si3N4-type crystals in shear on (0 0 0 1) along [-1 2 -1 0]"], "definition": "The crystal's (0 0 0 1) planes, whose normal is z, are sheared evenly towards [-1 2 -1 0], which is x, with its atoms and the other five stresses relaxed. The ideal strength is the first peak of the true stress against the engineering strain, along a path that keeps the cell's periodicity and the symmetry that the load leaves. It is an upper bound for a crystal with no defects, and real ones usually fail far below it.", "method": "r²SCAN, PBEsol and RPBE each relaxed the crystal and followed its own path, in VASP 6.6.1 (a patched build), in a cell of 28 atoms with 96 k-points and Gaussian smearing of 0.07 eV. All values are from plane waves to 600 eV and the PAW datasets Si and N_GW_new. Stresses were corrected for the basis's Pulay stress. An optimiser of ours relaxed whatever the load's symmetry leaves free, until what was left should change the stress by about 1% or 0.02 GPa, though a point, even the peak, can be some 6% high where the crystal is about to give way. The highest point was then nudged, within that symmetry, and relaxed again more tightly. A fall of under 2% or 0.03 GPa isn't counted as a peak. The peak is the highest calculated point, so its strain can be off by half a step, and its stress can be about 2% low. HSE06 is a single point at r²SCAN's peak, on 12 k-points. Its stress is the slope of its energy along that path, with r²SCAN's change to the finer mesh added, so it only estimates its own peak. The runs had no spin. r²SCAN's path was tested near its highest stress, and further back if it was unstable there. The test took the phonons by finite displacements (Phonopy), at Γ alone, and long waves in every direction from the elastic constants under that stress. It misses instabilities at other wavevectors, and any that has healed by that strain. Wavevectors are in the conventional cell's reciprocal vectors. Gaps are those on the k-mesh. There is no spin–orbit coupling, zero-point motion or temperature.", "known_errors": "On the cases calculated so far, the main method missed its check against published measurements, most of them taken from abstracts or at second hand: a crystal's lowest limit in shear differed from the stress at an indenter's first pop-in by 38% (1.9 GPa) at the median of 22 crystals, and was the higher in 12, and the order was right in 83% of the pairs whose measurements differ by over 30%. In a sample of cases, a finer k-mesh with less smearing moved most peaks by under 1%, but several metals' by up to 7%. Where a curve pauses, the mesh can also decide whether that pause counts as the first peak, and so change the value severalfold. Single points in a second code, our DFT code, on the same structures gave most peak stresses within 2%, and all over 1 GPa within 6%. Where PBEsol's peak was estimated in the same way as HSE06's, as a test, it missed that functional's own by 1% at the median, but by over 10% in a few cases.", "peak_stress_GPa": {"r2SCAN": 36.4, "PBEsol": 30.2, "RPBE": 32.7, "HSE06": 36.1}, "agreement": "The methods span 6.2 GPa, or 18% of their mean size.", "strain_at_the_peak_percent": {"r2SCAN": 30.6, "PBEsol": 29.8, "RPBE": 31.5}, "how_the_path_ends": {"r2SCAN": "The stress falls steeply or the crystal gives way between the peak and a strain of 31.5%.", "PBEsol": "The stress falls steeply or the crystal gives way between the peak and a strain of 30.6%.", "RPBE": "The stress falls steeply or the crystal gives way between the peak and a strain of 32.4%."}, "earlier_instability": "In r²SCAN no tested phonon or long wave is clearly unstable at a strain of 29.8%, where the stress is 99% of its highest.", "peak_stress_over_modulus_under_this_load_r2SCAN": 0.267, "unstrained_crystal": {"space_group": "P31c (159)", "conventional_cell_to_which_the_indices_refer": {"r2SCAN": {"a_ang": 7.75, "c_ang": 5.617, "gamma": 120.0}, "PBEsol": {"a_ang": 7.775, "c_ang": 5.636, "gamma": 120.0}, "RPBE": {"a_ang": 7.845, "c_ang": 5.686, "gamma": 120.0}}, "modulus_under_this_load_from_the_elastic_constants_r2SCAN_GPa": 136, "the_same_from_a_parabola_through_the_path's_first_three_points_r2SCAN_GPa": 136, "structure_r2SCAN": {"cell_ang": [[-3.875, -6.711, 0.0], [7.75, 0.0, 0.0], [0.0, 0.0, 5.617]], "atoms_ang": ["Si 3.654 -0.550 3.695", "Si 2.525 -3.272 3.695", "Si 5.446 -2.889 3.695", "Si -1.350 -3.439 0.886", "Si 1.571 -3.822 0.886", "Si -0.221 -6.161 0.886", "Si 0.313 -1.701 2.528", "Si -2.559 -5.589 2.528", "Si 2.245 -6.132 2.528", "Si 1.316 -1.122 5.336", "Si 6.120 -0.579 5.336", "Si 4.188 -5.011 5.336", "N 2.187 -4.398 2.418", "N -1.159 -2.619 2.418", "N -1.027 -6.406 2.418", "N 2.716 -4.093 5.227", "N 2.847 -0.305 5.227", "N 6.061 -2.313 5.227", "N 1.246 -2.113 3.912", "N 5.082 -4.576 3.912", "N 5.297 -0.023 3.912", "N 1.207 -2.136 1.103", "N 1.422 -6.689 1.103", "N -2.629 -4.598 1.103", "N 3.875 -2.237 3.383", "N 0.000 -4.474 0.574", "N 0.000 0.000 2.532", "N 0.000 0.000 5.340"]}}, "path_r2SCAN": {"columns": ["strain_percent", "stress_GPa", "energy_meV_per_atom", "volume_change_percent", "strain_along_z_percent", "the_Si–N_bond_that_stretches_most_ang", "gap_eV"], "rows": ["0.0 | 0.0 | 0.0 | 0.0 | 0.0 | 1.719 | 5.34", "1.4 | 1.9 | 0.9 | 0.0 | 0.0 | 1.723 | 5.31", "3.5 | 4.76 | 5.4 | 0.0 | 0.0 | 1.73 | 5.28", "7.0 | 9.47 | 21.6 | -0.1 | -0.1 | 1.741 | 5.19", "10.5 | 14.1 | 48.5 | -0.3 | -0.3 | 1.752 | 5.05", "14.0 | 18.6 | 85.8 | -0.5 | -0.6 | 1.765 | 4.87", "17.5 | 22.9 | 133.3 | -0.9 | -0.9 | 1.777 | 4.64", "21.0 | 27.1 | 190.6 | -1.3 | -1.4 | 1.79 | 4.35", "24.5 | 30.9 | 257.0 | -1.8 | -2.0 | 1.803 | 4.03", "28.0 | 34.5 | 332.2 | -2.5 | -2.8 | 1.816 | 3.71", "29.8 | 36.1 | 372.6 | -3.0 | -3.3 | 1.822 | 3.55", "30.6 | 36.4 | 392.2 | -3.3 | -3.8 | 1.823 | 3.49"]}, "tests_of_stability_r2SCAN": {"columns": ["strain_percent", "lowest_phonon", "stiffness_of_the_softest_long_wave_GPa"], "rows": ["29.8 | 4.92 THz at Γ | 3.0"]}, "path_PBEsol_strain_percent_and_stress_GPa": "0.0 0.0; 1.4 1.7; 3.5 4.23; 7.0 8.41; 10.5 12.5; 14.0 16.5; 17.5 20.2; 21.0 23.7; 24.5 26.9; 28.0 29.6; 29.8 30.2", "path_RPBE_strain_percent_and_stress_GPa": "0.0 0.0; 1.4 1.72; 3.5 4.3; 7.0 8.56; 10.5 12.7; 14.0 16.8; 17.5 20.6; 21.0 24.3; 24.5 27.7; 28.0 30.9; 29.8 32.0; 31.5 32.7", "at_the_highest_stress_r2SCAN": {"space_group": "Cc (9)", "stresses_xx_yy_zz_yz_xz_xy_GPa_tension_positive": [0.04, 0.02, 0.02, 0.0, 36.4, 0.0], "bonds_in_the_cell_with_their_lengths_unstrained_and_here_ang": ["2 Si–N: 1.72 to 1.82", "2 Si–N: 1.74 to 1.82", "2 Si–N: 1.74 to 1.81", "2 Si–N: 1.75 to 1.82", "2 Si–N: 1.74 to 1.80", "6 Si–N: 1.74 to 1.79", "2 Si–N: 1.75 to 1.79", "10 more sets", "2 Si–N: 1.74 to 1.71", "2 Si–N: 1.74 to 1.70", "2 Si–N: 1.74 to 1.69"], "structure": {"cell_ang": [[-3.882, -6.734, 0.0], [7.765, 0.0, 0.0], [1.721, 0.0, 5.403]], "atoms_ang": ["Si 4.773 -0.515 3.466", "Si 3.621 -3.371 3.511", "Si 6.558 -2.814 3.628", "Si -1.122 -3.364 0.809", "Si 1.815 -3.920 0.927", "Si 0.031 -6.220 0.764", "Si 1.192 -1.708 2.500", "Si -1.793 -5.590 2.463", "Si 3.023 -6.171 2.338", "Si 2.950 -1.144 5.165", "Si 7.765 -0.563 5.040", "Si 5.935 -5.027 5.202", "N 2.841 -4.437 2.296", "N -0.423 -2.409 2.193", "N -0.408 -6.625 2.385", "N 4.320 -4.326 4.895", "N 4.335 -0.109 5.086", "N 7.584 -2.297 4.997", "N 2.380 -2.165 3.804", "N 6.533 -4.523 3.697", "N 6.477 -0.065 3.859", "N 1.791 -2.211 0.995", "N 1.734 -6.669 1.158", "N -2.362 -4.569 1.103", "N 4.940 -2.250 3.326", "N 0.197 -4.485 0.624", "N 0.806 0.000 2.448", "N 1.666 0.000 5.150"]}}, "gaps_there_on_HSE06's_mesh_eV": {"HSE06": 4.31, "r2SCAN": 3.49}, "run_times": ["r²SCAN relaxation of the crystal, in VASP (28 atoms): 743 s on 32 vCPUs (AMD EPYC).", "r²SCAN relaxations along the path, in VASP, 3 runs (28 atoms): 996 to 1,595 s each on 32 vCPUs (AMD EPYC, Intel Xeon).", "HSE06 single point at the peak, in VASP (28 atoms): 425 s on 32 vCPUs (AMD EPYC).", "r²SCAN single point at the peak, in VASP (28 atoms): 34 s on 32 vCPUs (AMD EPYC).", "r²SCAN phonons and stiffness of the unstrained crystal, in VASP (28 atoms): 5,299 s on 32 vCPUs (AMD EPYC).", "r²SCAN phonons and stiffness of the strained crystal, in VASP (28 atoms): 4,336 s on 32 vCPUs (AMD EPYC).", "PBEsol relaxation of the crystal, in VASP (28 atoms): 200 s on 32 vCPUs (Intel Xeon).", "PBEsol relaxations along the path, in VASP, 2 runs (28 atoms): 1,122 to 1,213 s each on 32 vCPUs (AMD EPYC).", "RPBE relaxation of the crystal, in VASP (28 atoms): 281 s on 32 vCPUs (Intel Xeon).", "RPBE relaxations along the path, in VASP, 2 runs (28 atoms): 1,030 to 1,514 s each on 32 vCPUs (AMD EPYC)."]}